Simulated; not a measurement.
{"formula": "SiAsPo3", "space_group": "R-3", "property": "orbital make-up of the electronic states", "method": {"name": "r²SCAN+rVV10, with Löwdin's projections of the states", "program": "our DFT code", "known_error": "In our tests on 61 crystals, our DFT code and VASP agreed within 0.05 eV on a centre and 1 point on a share nine times in ten, but another choice of orbitals often changes a share by 10 to 60% of itself, and typically moves a centre by 0.1 eV, or by 0.3 for an early metal's d and 0.7 for a metal's p."}, "notes": ["Our DFT code projects the states on free atoms' orbitals, made orthogonal by Löwdin's method, and our own script averages over energy, so counts and shares are approximate.", "A shell's centre is the mean energy of the middle 80% of its filled states, over all its element's atoms, and its marks are the means around their 10% and 90% points. Its count includes its share of the bonds, so a formally empty shell has one too.", "Energies are from the Fermi level, and states are counted down to −17 eV. A shell may have gaps between its marks, so its centre is a mean and needn't be a level. Weight in a distant band can pull a mark far out, and the centre too.", "Densities of states are of both spins, and are converged to about 5%, except beside narrow peaks and in dips. Those at the Fermi level are averaged over about 0.1 eV, so beside a steep edge they take in its tail.", "The rest of the states lies in shells that aren't named, such as most elements' outer s, or in no orbital, as between the atoms.", "These states are calculated without spin–orbit coupling, which would split Po 6p.", "The remaining notes are on the crystal's structure and ground state.", "Nearly all the compounds of Po from which the hull is built are copies of like elements' compounds, so a missing competing phase is likelier than usual."], "caution": "The crystal's structure or ground state is in some doubt; see the notes after the results.", "values": {"filled_shells": {"As 4s": {"electrons_per_atom": 2.0, "centre_eV": -10.76, "lower_mark_eV": -13.8, "upper_mark_eV": -3.7}, "As 4p": {"electrons_per_atom": 3.1, "centre_eV": -3.9, "lower_mark_eV": -8.0, "upper_mark_eV": -2.3}, "Si 3p": {"electrons_per_atom": 2.6, "centre_eV": null, "lower_mark_eV": null, "upper_mark_eV": -2.1}, "Po 6p": {"electrons_per_atom": 4.1, "centre_eV": -2.9, "lower_mark_eV": -6.2, "upper_mark_eV": -0.9}}, "states_at_the_fermi_level_per_eV_per_atom": 0.001, "mean_states_per_eV_per_atom_in_ranges_from_the_fermi_level": {"−1.5 to 0 eV": 0.48, "−0.3 to 0 eV": 0.058, "0 to 0.3 eV": 0.003, "0 to 1.5 eV": 0.44}, "shares_at_the_fermi_level_percent": {"Po 6p": 77, "As 4s": 8, "As 4p": 4, "Si 3p": 2, "the rest": 9}, "states_at_the_fermi_level_per_eV_per_atom_of_its_element": {"As 4s": 0.0, "As 4p": 0.0, "Si 3p": 0.0, "Po 6p": 0.001}}, "structure": {"cell": {"a": 7.189, "c": 21.236}, "sites": [["As", "6c", 0, 0, 0.1674], ["Si", "6c", 0, 0, 0.446], ["Po", "18f", -0.0026, 0.3494, 0.5897]], "relaxed_in": "r²SCAN+rVV10", "starting_structure": "a guess, made by putting other elements into a known structure and scaling its cell"}, "ground_state": {"method": "r²SCAN+rVV10", "program": "our DFT code", "energy_above_hull_meV_per_atom": 131, "magnetic_order": "none"}, "notes_on_the_results": {"notes": ["Part of Si 3p lies far down, among the s bands, which pull its lower mark down to −12.0 eV, and can pull its centre too, which comes out at −4.59 eV, so neither is given as a value.", "Within 1.5 eV of the Fermi level the density of states, per eV and atom and averaged over about 0.1 eV, is highest (0.94) at +1.45 eV. Within 1.5 eV of the Fermi level it is lowest (0.001) at the Fermi level.", "The remaining notes are on the crystal's structure and ground state.", "The ground state's bands, in r²SCAN+rVV10, touch or overlap only slightly, and that functional can close a real gap."]}, "run_times": {"this_property": ["Our DFT code, r²SCAN+rVV10 single point with density of states (10 atoms, 5×5×5 k-mesh, 11×11×11 k-mesh for the density of states): 59 s on 16 vCPUs (Intel Xeon)."]}}